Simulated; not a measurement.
{"formula": "Ba3GaO4F", "space_group": "I4/mcm", "property": "Bader charges", "method": {"name": "r²SCAN, with Bader's analysis of the density", "program": "our DFT code", "known_error": "In our tests on over 100 crystals, our DFT code's and VASP's mean charges of an element differed by 0.01 e in the median, and by about 0.3 e at most, in perchlorates, where our DFT code's match a calculation with all the electrons."}, "notes": ["Sites are numbered by element in the order of the structure's list, and are given only where an element's atoms differ by 0.05 e or more.", "A Bader charge is not an oxidation state: in a salt it's usually smaller, and in an alloy it also counts how the atoms share the space.", "Our own script averages the atoms' charges, and gives any maximum of the density on a bond between two like atoms of a non-metal or metalloid to those atoms.", "The remaining notes are on the crystal's structure and ground state.", "The gap in r²SCAN is typically 20 to 30% too narrow, by our tests."], "values": {"mean_charges_e": {"Ba": 1.57, "Ga": 1.79, "O": -1.41, "F": -0.86}, "charges_of_unlike_sites_e": {"Ba1": 1.61, "Ba2": 1.56}, "mean_basin_volumes_Å3": {"Ba": 22.8, "Ga": 9.1, "O": 15.6, "F": 13.2}}, "structure": {"cell": {"a": 7.231, "c": 11.728}, "sites": [["Ba", "4a", 0, 0, 0.25], ["Ba", "8h", 0.1687, 0.6687, 0], ["Ga", "4b", 0, 0.5, 0.25], ["O", "16l", 0.1413, 0.6413, 0.351], ["F", "4c", 0, 0, 0]], "relaxed_in": "r²SCAN", "starting_structure": "a guess, made by putting other elements into another crystal's structure, and relaxing or resizing it with learned potentials"}, "ground_state": {"method": "r²SCAN", "program": "our DFT code", "energy_above_hull_meV_per_atom": 0, "magnetic_order": "none"}, "run_times": {"this_property": ["Our DFT code, r²SCAN single point with Bader charges (18 atoms, 5×5×5 k-mesh): 19 s on 4 vCPUs (AMD EPYC)."]}}